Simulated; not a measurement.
{"material": "I-42m Cu₂CdSiTe₄(001) on P4/nmm AgLaOS(001)", "family": "junctions of semiconductors and insulators", "design": {"substrate": "AgLaOS", "film": "Cu2CdSiTe4", "fit": 1}, "method": "One abrupt interface between two stoichiometric slabs in vacuum, at 0 K, with the film strained to the substrate. Indices are on the axes of each space group's standard setting. Each crystal was relaxed beforehand in r²SCAN+rVV10 in VASP. The learned potential PET-MAD ranked its faces and endings, and with D3 chose the arrangement, and but for magnetic metals and some other magnets set the film's thinning and inner displacements and each slab's far face, which DFT holds as they are. r²SCAN+rVV10 in our DFT code (PAW, 480 eV, dipole correction) relaxed up to 6 Å on each side of the interface, and the same atoms of each slab alone, for up to three pairs of endings. The values are those of the pair with the highest work of separation less the cost of its two cuts, which is the potential's less what the bare slabs gain in DFT. That pair's bare substrate is then looked up in a table, made once beforehand, of the slabs that this library's calculations relaxed for the same cut of that face. The lowest in the same cell and on the same k-mesh is taken, unless one on another mesh, or in a smaller cell that tiles this one, is clearly lower. Any with more paired anions is passed over. The table's slab is run as it stands, in this cell and on this k-mesh, and here it's 0.28 J/m² lower than the search's own. So the work of separation, the substrate's bare levels and the dipole are that slab's. The bare film is the search's own, and may not be its lowest. The field that carries the joined cell's band edges to the interface is still fitted with the search's own slab. Band edges are those of the unstrained bulk crystals in HSE06, plus any spin–orbit shift, lined up by the atoms' potentials in each slab's middle, and followed to the interface along any field there. The spin–orbit shifts of AgLaOS and Cu₂CdSiTe₄ are from r²SCAN in VASP.", "check_against_measurements": {"summary": "The valence offsets were compared with published measurements on 103 pairs, whatever face was measured, and the conduction offsets on 40, many of them derived from measured gaps. They were 0.91 and 0.93 eV off (root mean square). Half of the valence offsets were within 0.38 eV, but 19 missed by over 1 eV, and the worst by 3.9 eV. Sorted afterwards, those with a face that is said to be made neutral by a partly filled plane, or with a warning of a field, did no better than predicting no change, and those with a gap of over 6 eV were about 1.2 eV off. The work and the dipole are unchecked. About a fifth of the library was added after this comparison: most of its magnets, ordered alloys and semimetals, every crystal of over 24 atoms, and those with Pr, Nd or a noble gas.", "properties": {"valence offset": {"bar": "missed, with a mean error in a change of 0.92 eV, against a bar of 0.35 and 1.76 for predicting no change", "least_change_taken_as_resolved": "0.95 eV"}, "conduction offset": {"bar": "missed, with a mean error in a change of 0.70 eV, against a bar of 0.35 and 1.42 for predicting no change", "least_change_taken_as_resolved": "0.95 eV"}}}, "known_limit": "Our DFT code often warns that a k-mesh, which is shifted off Γ, lacks the crystal's symmetry. For 107 bulk crystals with that warning, the HSE06 gaps were within 0.1 eV of VASP's. Its effect on the slabs is untested.", "warnings": ["Nothing tests how far the two crystals would react in time, or whether this interface could be grown. Other faces, endings or oxygen contents can give very different values."], "caution": "Some of these results are doubtful; see the notes after them.", "substrate": {"formula": "AgLaOS", "space_group": "P4/nmm", "lattice_lengths_A": [4.052, 4.052, 9.009], "face": "(001)", "cells_in_the_ending": 1, "outer_planes_before_relaxing": "Ag, S at 1.7 Å (the cut goes through a plane of Ag₂, and leaves it partly filled, with Ag)", "on_the_relaxed_bare_face": "each element's outermost atom lies at a depth of 0.0 Å for S, 1.3 Å for Ag, 4.2 Å for La and 5.5 Å for O", "hse06_gap_eV": 2.39, "r2scan_rvv10_gap_without_spin_orbit_coupling_eV": 1.77, "spin_orbit_coupling_included": true, "bare_ionisation_energy_eV": 5.9, "bare_electron_affinity_eV": 3.5}, "film": {"formula": "Cu2CdSiTe4", "space_group": "I-42m", "lattice_lengths_A": [6.119, 6.119, 11.788], "face": "(001)", "cells_in_the_ending": 1, "outer_planes_before_relaxing": "Cu, Te₂ at 1.4 Å, CdSi at 2.9 Å (the cut goes through a plane of Cu₂, and leaves it partly filled, with Cu)", "on_the_relaxed_bare_face": "each element's outermost atom lies at a depth of 0.0 Å for Te, 0.0 Å for Cu, 1.5 Å for Cd and 1.6 Å for Si", "note": "The lattice lengths are the unstrained crystal's, and the bare levels the strained film's.", "hse06_gap_eV": 1.14, "r2scan_rvv10_gap_without_spin_orbit_coupling_eV": 0.75, "spin_orbit_coupling_included": true, "bare_ionisation_energy_eV": 4.94, "bare_electron_affinity_eV": 3.81}, "fit": "2 cells of Cu₂CdSiTe₄(001) on 5 of AgLaOS(001), with [1-10] along [120], in 82.1 Å² and 144 atoms; the film is strained by +4.7% and +4.7% in the plane and −6.7% along its normal", "values": {"valence_offset_eV": 0.24, "conduction_offset_eV": -1.01, "work_of_separation_J_per_m2": 0.75, "shortest_distance_across_A": 2.21, "interface_dipole_eV": -0.71, "alignment": "straddling (type I), with the lower conduction edge in Cu₂CdSiTe₄ and the higher valence edge in Cu₂CdSiTe₄"}, "standard_errors": {}, "definitions": {"valence_offset_eV": "The film's valence edge less the substrate's.", "conduction_offset_eV": "The film's conduction edge less the substrate's.", "work_of_separation_J_per_m2": "The energy to part the interface into two relaxed slabs, with the film still strained.", "shortest_distance_across_A": "The shortest distance between an atom of the substrate and one of the film.", "interface_dipole_eV": "How far joining raises the film's levels against the substrate's, from where a common vacuum level puts them."}, "search": ["the learned potential PET-MAD, with D3's dispersion, relaxed 32 placings, and has a work of separation of 1.03 J/m² for this one, against its own bare slabs", "AgLaOS ends, before relaxing and in one cell of its face, in Ag, S at 1.7 Å (the cut goes through a plane of Ag₂, and leaves it partly filled, with Ag)", "Cu₂CdSiTe₄ ends, before relaxing and in one cell of its face, in Cu, Te₂ at 1.4 Å, CdSi at 2.9 Å (the cut goes through a plane of Cu₂, and leaves it partly filled, with Cu)"], "other_endings": [], "bonding": "shortest distance across 2.21 Å (Cu–S, the film's atom first); contacts within 1.17 times their covalent radii and 0.7 Å of both atoms' shortest: Cu–S 3.7 per nm² at 2.21–2.27 Å, Cu–Ag 6.1 per nm² at 2.61–2.83 Å, Te–Ag 7.3 per nm² at 2.71–2.92 Å", "structure": {"cell_A": [[4.052, 8.104, 0.0], [-8.104, 4.052, 0.0], [0.0, 0.0, 53.76]], "symbols": "Ag S La O O La S Ag Ag S La O O La S Ag Ag S La O O La S Ag Ag S La O O La S Ag Ag S La O O La S Ag Ag S La O O La S Ag Ag S La O O La S Ag Ag S La O O La S Ag Ag S La O O La S Ag Ag S La O O La S Ag Cu Te Te Cd Si Te Te Cu Cu Te Te Cd Si Te Te Cu Cu Te Te Cd Si Te Te Cu Cu Te Te Cd Si Te Te Cu Cu Te Te Cd Si Te Te Cu Cu Te Te Cd Si Te Te Cu Cu Te Te Cd Si Te Te Cu Cu Te Te Cd Si Te Te Cu", "substrate_atoms": 80, "positions_from_the_learned_potential_A": [[-4.05, 4.05, 7.41], [-4.06, 6.07, 8.61], [-2.03, 4.05, 10.26], [-4.05, 4.05, 11.45], [-2.03, 6.08, 11.48], [-4.05, 6.08, 12.7], [-2.03, 4.05, 14.24], [-4.05, 4.05, 15.98], [-2.03, 6.08, 15.98], [-4.05, 6.08, 17.72], [-2.03, 4.05, 19.25], [-4.04, 4.07, 20.41], [-2.02, 6.08, 20.5], [-4.05, 6.05, 21.71], [-2.16, 4.05, 23.28], [-2.65, 5.89, 25.03], [-4.05, 8.1, 7.41], [-4.06, 10.12, 8.61], [-2.03, 8.1, 10.26], [-4.05, 8.1, 11.45], [-2.03, 10.13, 11.48], [-4.05, 10.13, 12.7], [-2.03, 8.1, 14.24], [-4.05, 8.1, 15.98], [-2.03, 10.13, 15.98], [-4.05, 10.13, 17.72], [-2.03, 8.1, 19.25], [-4.04, 8.1, 20.51], [-2.03, 10.12, 20.46], [-4.06, 10.15, 21.7], [-1.9, 7.94, 23.53], [-1.72, 10.15, 24.7], [-4.05, 12.15, 7.41], [-0.01, 2.02, 8.61], [-6.08, 4.05, 10.26], [4.05, 8.1, 11.45], [-6.08, 6.08, 11.48], [-0.0, 2.03, 12.7], [-6.08, 4.05, 14.24], [0.0, 0.0, 15.98], [-6.08, 6.08, 15.98], [-0.0, 2.03, 17.72], [-6.08, 4.05, 19.25], [-0.01, 0.01, 20.44], [-6.08, 6.1, 20.49], [-0.01, 2.03, 21.72], [-6.09, 3.98, 23.03], [-5.76, 5.66, 24.65], [0.0, 4.05, 7.41], [-0.01, 6.07, 8.61], [2.02, 4.05, 10.26], [-0.0, 4.05, 11.45], [2.03, 6.08, 11.48], [-0.0, 6.08, 12.7], [2.03, 4.05, 14.24], [-0.0, 4.05, 15.98], [2.03, 6.08, 15.98], [-0.0, 6.08, 17.72], [2.03, 4.05, 19.25], [0.01, 4.05, 20.5], [2.03, 6.07, 20.47], [0.01, 6.08, 21.72], [2.06, 4.16, 23.42], [2.18, 6.34, 24.8], [0.0, 8.1, 7.41], [-0.01, 10.12, 8.61], [2.02, 8.1, 10.26], [-0.0, 8.1, 11.45], [-2.03, 2.03, 11.48], [-4.05, 2.03, 12.7], [2.03, 8.1, 14.24], [-0.0, 8.1, 15.98], [-2.03, 2.03, 15.98], [-4.05, 2.03, 17.72], [2.03, 8.1, 19.25], [-0.01, 8.1, 20.45], [-2.01, 2.04, 20.45], [-4.04, 2.05, 21.67], [2.04, 8.2, 23.12], [-2.75, 2.47, 25.0], [-2.72, 5.73, 46.29], [-1.87, 8.01, 46.35], [2.49, 5.48, 46.35], [0.31, 6.75, 44.87], [-1.72, 2.7, 44.8], [-0.8, 4.55, 43.29], [1.42, 8.95, 43.3], [1.32, 3.72, 42.06], [-2.73, 5.74, 42.06], [2.16, 5.83, 40.82], [-1.53, 7.67, 40.83], [-1.71, 2.69, 39.31], [0.31, 6.74, 39.31], [1.23, 8.59, 37.8], [-0.62, 4.9, 37.8], [-2.73, 5.74, 36.56], [1.32, 3.71, 36.56], [-1.89, 7.85, 35.32], [2.52, 5.65, 35.33], [0.32, 6.74, 33.82], [-1.72, 2.69, 33.81], [-0.8, 4.54, 32.3], [1.41, 8.95, 32.3], [1.32, 3.72, 31.06], [-2.73, 5.74, 31.06], [2.11, 5.85, 29.86], [-1.58, 7.69, 29.82], [-1.64, 2.65, 28.22], [0.24, 6.71, 28.33], [1.38, 8.37, 26.74], [-0.54, 4.88, 26.74], [0.13, 8.21, 24.35], [3.36, 7.76, 46.29], [0.16, 1.93, 46.35], [-3.59, 3.46, 46.35], [-5.77, 4.72, 44.87], [-3.74, 8.77, 44.8], [-2.83, 10.63, 43.29], [-4.66, 6.92, 43.3], [-0.7, 9.79, 42.06], [3.35, 7.76, 42.06], [-3.92, 3.8, 40.82], [0.5, 1.59, 40.83], [-3.74, 8.77, 39.31], [-5.77, 4.72, 39.31], [-4.85, 6.56, 37.8], [-2.65, 10.98, 37.8], [3.35, 7.77, 36.56], [-0.7, 9.79, 36.56], [0.13, 1.77, 35.32], [-3.56, 3.62, 35.33], [-5.76, 4.72, 33.82], [-3.74, 8.77, 33.81], [-2.82, 10.62, 32.3], [-4.67, 6.93, 32.3], [-0.7, 9.79, 31.06], [3.35, 7.76, 31.06], [-3.85, 3.75, 29.78], [0.53, 1.6, 29.83], [-3.66, 9.07, 28.39], [-5.7, 4.73, 28.32], [-4.7, 6.67, 26.93], [-2.95, 11.29, 26.83], [1.55, 3.94, 25.59]], "relaxed_positions_A": [[-4.05, 4.05, 7.41], [-4.06, 6.07, 8.61], [-2.03, 4.05, 10.26], [-4.05, 4.05, 11.45], [-2.03, 6.08, 11.48], [-4.05, 6.08, 12.7], [-2.03, 4.05, 14.24], [-4.05, 4.05, 15.98], [-2.03, 6.08, 15.98], [-4.05, 6.08, 17.72], [-2.03, 4.05, 19.25], [-4.04, 4.06, 20.42], [-2.02, 6.08, 20.51], [-4.04, 6.05, 21.7], [-2.15, 4.04, 23.32], [-2.67, 5.86, 25.07], [-4.05, 8.1, 7.41], [-4.06, 10.12, 8.61], [-2.03, 8.1, 10.26], [-4.05, 8.1, 11.45], [-2.03, 10.13, 11.48], [-4.05, 10.13, 12.7], [-2.03, 8.1, 14.24], [-4.05, 8.1, 15.98], [-2.03, 10.13, 15.98], [-4.05, 10.13, 17.72], [-2.03, 8.1, 19.25], [-4.05, 8.11, 20.52], [-2.04, 10.12, 20.48], [-4.06, 10.15, 21.71], [-1.92, 7.91, 23.62], [-1.73, 10.16, 24.68], [-4.05, 12.15, 7.41], [-0.01, 2.02, 8.61], [-6.08, 4.05, 10.26], [4.05, 8.1, 11.45], [-6.08, 6.08, 11.48], [0.0, 2.03, 12.7], [-6.08, 4.05, 14.24], [0.0, 0.0, 15.98], [-6.08, 6.08, 15.98], [0.0, 2.03, 17.72], [-6.08, 4.05, 19.25], [-0.01, 0.01, 20.46], [-6.08, 6.1, 20.5], [-0.01, 2.02, 21.74], [-6.09, 3.99, 23.08], [-5.74, 5.75, 24.63], [0.0, 4.05, 7.41], [-0.01, 6.07, 8.61], [2.02, 4.05, 10.26], [-0.0, 4.05, 11.45], [2.03, 6.08, 11.48], [0.0, 6.08, 12.7], [2.03, 4.05, 14.24], [0.0, 4.05, 15.98], [2.03, 6.08, 15.98], [0.0, 6.08, 17.72], [2.03, 4.05, 19.25], [0.01, 4.05, 20.52], [2.03, 6.06, 20.48], [0.01, 6.08, 21.74], [2.08, 4.2, 23.51], [2.26, 6.37, 24.86], [0.0, 8.1, 7.41], [-0.01, 10.12, 8.61], [2.02, 8.1, 10.26], [-0.0, 8.1, 11.45], [-2.03, 2.03, 11.48], [-4.05, 2.03, 12.7], [2.03, 8.1, 14.24], [0.0, 8.1, 15.98], [-2.03, 2.03, 15.98], [-4.05, 2.03, 17.72], [2.03, 8.1, 19.25], [-0.01, 8.1, 20.47], [-2.01, 2.04, 20.46], [-4.04, 2.05, 21.67], [2.02, 8.2, 23.17], [-2.87, 2.5, 25.05], [-2.72, 5.69, 46.39], [-1.87, 7.97, 46.45], [2.48, 5.45, 46.45], [0.31, 6.71, 44.96], [-1.72, 2.66, 44.9], [-0.8, 4.52, 43.39], [1.41, 8.91, 43.39], [1.32, 3.68, 42.16], [-2.73, 5.7, 42.16], [2.16, 5.79, 40.92], [-1.53, 7.64, 40.93], [-1.72, 2.65, 39.41], [0.31, 6.71, 39.41], [1.23, 8.55, 37.9], [-0.62, 4.86, 37.9], [-2.73, 5.7, 36.66], [1.32, 3.67, 36.66], [-1.9, 7.81, 35.42], [2.52, 5.61, 35.43], [0.31, 6.7, 33.91], [-1.72, 2.65, 33.91], [-0.8, 4.5, 32.4], [1.4, 8.92, 32.4], [1.32, 3.68, 31.16], [-2.73, 5.7, 31.16], [2.12, 5.8, 29.94], [-1.57, 7.64, 29.91], [-1.66, 2.64, 28.28], [0.26, 6.68, 28.4], [1.35, 8.36, 26.79], [-0.55, 4.86, 26.79], [0.13, 8.19, 24.41], [3.35, 7.72, 46.39], [0.15, 1.9, 46.45], [-3.59, 3.42, 46.45], [-5.77, 4.68, 44.96], [-3.75, 8.74, 44.9], [-2.83, 10.59, 43.39], [-4.67, 6.88, 43.39], [-0.71, 9.76, 42.16], [3.34, 7.73, 42.16], [-3.92, 3.76, 40.92], [0.49, 1.56, 40.93], [-3.74, 8.73, 39.41], [-5.77, 4.68, 39.41], [-4.85, 6.53, 37.9], [-2.65, 10.94, 37.9], [3.35, 7.73, 36.66], [-0.71, 9.75, 36.66], [0.13, 1.74, 35.42], [-3.56, 3.58, 35.43], [-5.77, 4.68, 33.91], [-3.75, 8.73, 33.91], [-2.83, 10.58, 32.4], [-4.68, 6.89, 32.4], [-0.71, 9.76, 31.16], [3.34, 7.73, 31.16], [-3.87, 3.73, 29.86], [0.5, 1.57, 29.91], [-3.66, 8.99, 28.46], [-5.74, 4.71, 28.39], [-4.71, 6.62, 26.99], [-2.9, 11.2, 26.89], [1.57, 3.98, 25.67]], "largest_force_eV_per_A": 0.077}, "notes_on_the_results": {"warnings": ["AgLaOS's bare levels, and so the dipole, are those of its partly filled plane, and may be far from a real surface's. So may the line-up, where the crystals hardly bond.", "Cu₂CdSiTe₄'s bare levels, and so the dipole, are those of its partly filled plane, and may be far from a real surface's. So may the line-up, where the crystals hardly bond.", "The joined cell has rearranged, moving an atom of Cu in Cu₂CdSiTe₄ by 2.2 Å, and another search could end elsewhere.", "The crystals have begun to react or mix, and the values include that. These atoms have lost at least half of their shortest bonds to their own crystal, and are bonded to the other: 1 Cu of Cu₂CdSiTe₄ (from Te to S).", "Alone, the slab of AgLaOS has rearranged, moving an atom of Ag by 2.9 Å. Its bare levels are that slab's, and the work is measured against it.", "The method joins the film to the table's slab again only where under 0.5 J/m² of work is left, so this joined cell is the search's own, and may not be the lowest. A lower one would have a higher work, and could have another line-up and dipole.", "The comparison with measurements had each search's own bare slabs and joined cell, so it doesn't test a work that is found this way."]}, "run_times": ["structure search with the learned potential PET-MAD and D3 (144 atoms): 415 s on 16 vCPUs (AMD EPYC).", "r²SCAN+rVV10 potentials and edges of a bulk crystal in our DFT code, 2 runs (8 atoms): 8 to 13 s each on 16 vCPUs (AMD EPYC, Intel Xeon).", "HSE06 band edges of a bulk crystal in our DFT code, 2 runs (8 atoms): 15 to 17 s each on 16 vCPUs (AMD EPYC, Intel Xeon).", "r²SCAN+rVV10 relaxation of a slab in our DFT code, 3 runs (64 to 144 atoms): 84 to 682 s each on 16 vCPUs (AMD EPYC, Intel Xeon).", "r²SCAN+rVV10 single point of a slab in our DFT code, 3 runs (64 to 144 atoms): 118 to 823 s each on 16 vCPUs (AMD EPYC).", "r²SCAN+rVV10 single point of the table's slab in our DFT code (80 atoms): 148 s on 16 vCPUs (Intel Xeon).", "HSE06 band edges of AgLaOS, at listed points and over the zone, in our DFT code (8 atoms): 15 s on 16 vCPUs (Intel Xeon).", "HSE06 band edges of Cu₂CdSiTe₄, at listed points and over the zone, in our DFT code (8 atoms): 31 s on 16 vCPUs (Intel Xeon)."]}